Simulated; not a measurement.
{"material": "P6₃/mmc Tb(0001) on P6₃/mmc WSe₂(0001)", "family": "metals on semiconductors and insulators", "design": {"substrate": "WSe2", "film": "Tb", "fit": 1}, "method": "One abrupt interface between two stoichiometric slabs in vacuum, at 0 K, with the film strained to the substrate. Each crystal was relaxed beforehand in r²SCAN+rVV10 in VASP. The learned potential PET-MAD ranked its faces and endings, and with D3 chose the arrangement, and but for a ferromagnet set the film's thinning and inner displacements and each slab's far face, which DFT holds as they are. r²SCAN+rVV10 in our DFT code (PAW, 480 eV, dipole correction) relaxed up to 6 Å on each side of the interface, and the same atoms of each slab alone, for up to three pairs of endings. The values are those of the pair with the highest work of separation less what its two cuts cost in the potential. Band edges are those of the unstrained bulk crystals in HSE06, plus any spin–orbit shift from r²SCAN in VASP, lined up by the atoms' potentials in each slab's middle, and followed to the interface along any field there.", "check_against_measurements": {"summary": "The barriers were compared with published measurements on 249 pairs, whatever face was measured and with a pair's two barriers related by its measured gap, and were 0.45 eV off for electrons and 0.53 for holes (root mean square), with the largest misses on wide gaps. Their differences between two substrates under one metal beat predicting none, though for electrons only narrowly without the gaps of over 5 eV, but those between two metals on one substrate didn't: they were 0.44 eV off against 0.38, though 70% of those measured at 0.2 eV or more had the right sign. The works were compared with those of 62 pairs, mostly from liquid drops on ceramics or glass and then raised by 28% (the median by which the solid metals' calculated surface energies exceed their liquids' measured surface tensions), and were 0.76 J/m² too high on average, most of all on nitrides, SiC and diamond, and their differences were worse than predicting none (1.04 against 0.54 J/m²). The dipole is unchecked. Where two metals' barriers were calculated to differ by 0.65 eV or more, the measured difference was typically a third of that, so a ranking of metals is the calculation's, and may not hold in real contacts. The 25 electron barriers that were calculated at 0.6 eV or less, with 1.5 eV or more for holes, were 0.5 eV too low on average. About a fifth of the library was added after this comparison: most of its magnets, ordered alloys and semimetals, every crystal of over 24 atoms, and those with Pr, Nd or a noble gas. Eleven electron barriers with those metals, seven of them Cr's, were then 0.77 eV off, or 0.43 without Cr on BN, which was 2.2 eV too low. Three more were stopped unfinished.", "properties": {"electron barrier": {"bar": "missed, with an error in a change of substrate of 0.63 eV, against a bar of 0.40 and 1.31 for predicting no change", "least_change_taken_as_resolved": "0.65 eV"}, "hole barrier": {"bar": "missed, with an error in a change of substrate of 0.80 eV, against a bar of 0.40 and 1.71 for predicting no change", "least_change_taken_as_resolved": "0.8 eV"}}, "failed": {"a barrier's change between two metals on one substrate": "an error of 0.44 eV, against a bar of 0.40 and 0.38 for predicting no change", "work of separation": "an error in a change of 1.04 J/m², against a bar of 0.45 and 0.54 for predicting no change"}}, "known_limit": "Against measurements of liquid metals on crystals with a gap, this method's works of separation did worse than predicting no change. They are those of ideal, clean faces, and can be many times the measured ones, above all on diamond, SiC and nitrides. Where our DFT code holds a lanthanide's 4f shell in the core, it uses pslibrary's PAW files with an added f projector. That projector was set by agreement with VASP, so a repeat in VASP isn't wholly independent.", "warnings": ["The 4f electrons of Tb are held in the core, as for a trivalent atom.", "Nothing tests whether the two crystals would react, or whether this interface could be grown. Other faces, endings or oxygen contents can give very different values."], "substrate": {"formula": "WSe2", "space_group": "P6_3/mmc", "lattice_lengths_A": [3.299, 3.299, 13.083], "face": "(0001)", "cells_in_the_ending": 1, "outer_planes_before_relaxing": "Se, W at 1.7 Å", "hse06_gap_eV": 1.42, "spin_orbit_coupling_included": true, "bare_ionisation_energy_eV": 5.12, "bare_electron_affinity_eV": 3.7}, "film": {"formula": "Tb", "space_group": "P6_3/mmc", "lattice_lengths_A": [3.636, 3.636, 5.632], "face": "(0001)", "cells_in_the_ending": 1, "outer_planes_before_relaxing": "Tb, Tb at 2.8 Å", "bare_work_function_eV": 3.23}, "fit": "3 cells of Tb(0001) on 4 of WSe₂(0001), with [01-10] along [11-20], in 37.7 Å² and 63 atoms; the film is strained by +4.8% and +4.8% in the plane and −2.9% along its normal", "values": {"electron_barrier_eV": 0.46, "hole_barrier_eV": 0.96, "work_of_separation_J_per_m2": 1.25, "shortest_distance_across_A": 2.85, "interface_dipole_eV": -0.93}, "standard_errors": {}, "definitions": {"electron_barrier_eV": "The substrate's conduction edge less the Fermi level.", "hole_barrier_eV": "The Fermi level less the substrate's valence edge.", "work_of_separation_J_per_m2": "The energy to part the interface into two relaxed slabs, with the film still strained.", "shortest_distance_across_A": "The shortest distance between an atom of the substrate and one of the film.", "interface_dipole_eV": "How far joining raises the film's levels against the substrate's, from where a common vacuum level puts them."}, "search": ["the learned potential PET-MAD, with D3's dispersion, relaxed 32 placings, and has a work of separation of 1.53 J/m² for this one", "WSe₂ ends, before relaxing and in one cell of its face, in Se, W at 1.7 Å", "Tb ends, before relaxing and in one cell of its face, in Tb, Tb at 2.8 Å", "the potential has no spin, and was given Y in place of Tb"], "other_endings": [], "bonding": "shortest distance across 2.85 Å (Tb–Se, the film's atom first); contacts within 1.17 times their covalent radii and 0.7 Å of both atoms' shortest: Tb–Se 18.6 per nm² at 2.85–3.09 Å", "structure": {"cell_A": [[6.599, 0.0, 0.0], [-3.299, 5.715, 0.0], [0.0, 0.0, 50.4]], "symbols": "Se W Se Se W Se Se W Se Se W Se Se W Se Se W Se Se W Se Se W Se Se W Se Se W Se Se W Se Se W Se Se W Se Se W Se Se W Se Se W Se Tb Tb Tb Tb Tb Tb Tb Tb Tb Tb Tb Tb Tb Tb Tb", "substrate_atoms": 48, "positions_from_the_learned_potential_A": [[1.66, 0.95, 6.9], [0.0, 1.9, 8.56], [1.65, 0.95, 10.22], [-0.0, 1.9, 13.54], [1.65, 0.95, 15.2], [-0.0, 1.9, 16.87], [1.65, 0.95, 20.08], [-0.0, 1.9, 21.74], [1.65, 0.95, 23.41], [0.01, 1.92, 26.68], [1.65, 0.97, 28.36], [0.0, 1.92, 30.01], [0.01, 3.8, 6.9], [-1.65, 4.76, 8.56], [0.0, 3.8, 10.22], [-1.65, 4.76, 13.54], [-0.0, 3.81, 15.2], [-1.65, 4.76, 16.87], [-0.0, 3.81, 20.08], [-1.65, 4.76, 21.74], [-0.0, 3.81, 23.41], [-1.66, 4.77, 26.71], [0.01, 3.82, 28.36], [-1.61, 4.79, 30.07], [4.96, 0.95, 6.9], [3.3, 1.9, 8.56], [4.95, 0.95, 10.22], [3.3, 1.9, 13.54], [4.95, 0.95, 15.2], [3.3, 1.9, 16.87], [4.95, 0.95, 20.08], [3.3, 1.9, 21.74], [4.95, 0.95, 23.41], [3.3, 1.93, 26.71], [4.96, 0.97, 28.36], [3.3, 1.88, 30.07], [3.31, 3.8, 6.9], [1.65, 4.76, 8.56], [3.3, 3.8, 10.22], [1.65, 4.76, 13.54], [3.3, 3.81, 15.2], [1.65, 4.76, 16.87], [3.3, 3.81, 20.08], [1.65, 4.76, 21.74], [3.3, 3.81, 23.41], [1.67, 4.77, 26.71], [3.31, 3.83, 28.41], [1.63, 4.8, 30.07], [3.32, 3.82, 43.5], [4.42, 1.92, 40.85], [3.32, 3.84, 38.07], [4.36, 1.94, 35.28], [3.31, 3.82, 32.4], [3.32, 0.01, 43.5], [1.12, 3.83, 40.85], [3.32, 0.03, 38.07], [1.16, 3.87, 35.28], [3.31, 0.01, 32.55], [0.02, 1.92, 43.5], [1.12, 0.02, 40.85], [0.02, 1.93, 38.07], [-2.17, 5.68, 35.29], [0.01, 1.92, 32.81]], "relaxed_positions_A": [[1.66, 0.95, 6.9], [0.0, 1.9, 8.56], [1.65, 0.95, 10.22], [0.0, 1.9, 13.54], [1.65, 0.95, 15.2], [0.0, 1.9, 16.87], [1.65, 0.95, 20.08], [0.0, 1.9, 21.74], [1.65, 0.95, 23.41], [0.0, 1.91, 26.65], [1.65, 0.97, 28.33], [0.0, 1.91, 30.0], [0.01, 3.8, 6.9], [-1.65, 4.76, 8.56], [0.0, 3.8, 10.22], [-1.65, 4.76, 13.54], [0.0, 3.81, 15.2], [-1.65, 4.76, 16.87], [0.0, 3.81, 20.08], [-1.65, 4.76, 21.74], [0.0, 3.81, 23.41], [-1.66, 4.77, 26.69], [-0.0, 3.8, 28.33], [-1.62, 4.79, 30.09], [4.96, 0.95, 6.9], [3.3, 1.9, 8.56], [4.95, 0.95, 10.22], [3.3, 1.9, 13.54], [4.95, 0.95, 15.2], [3.3, 1.9, 16.87], [4.95, 0.95, 20.08], [3.3, 1.9, 21.74], [4.95, 0.95, 23.41], [3.3, 1.93, 26.68], [4.96, 0.97, 28.33], [3.3, 1.87, 30.1], [3.31, 3.8, 6.9], [1.65, 4.76, 8.56], [3.3, 3.8, 10.22], [1.65, 4.76, 13.54], [3.3, 3.81, 15.2], [1.65, 4.76, 16.87], [3.3, 3.81, 20.08], [1.65, 4.76, 21.74], [3.3, 3.81, 23.41], [1.67, 4.76, 26.69], [3.31, 3.81, 28.37], [1.62, 4.79, 30.08], [3.3, 3.81, 43.43], [4.4, 1.91, 40.78], [3.3, 3.82, 38.0], [4.31, 1.93, 35.27], [3.3, 3.82, 32.38], [3.3, -0.0, 43.43], [1.1, 3.81, 40.78], [3.3, 0.01, 38.0], [1.17, 3.91, 35.28], [3.3, 0.0, 32.54], [0.0, 1.9, 43.43], [1.1, 0.0, 40.78], [0.0, 1.91, 38.0], [-2.15, 5.64, 35.28], [0.01, 1.91, 32.84]], "largest_force_eV_per_A": 0.033}, "run_times": ["structure search with the learned potential PET-MAD and D3 (63 atoms): 70 s on 16 vCPUs (AMD EPYC).", "r²SCAN+rVV10 potentials and edges of a bulk crystal in our DFT code (6 atoms): 6 s on 16 vCPUs (AMD EPYC).", "HSE06 band edges of a bulk crystal in our DFT code (6 atoms): 15 s on 16 vCPUs (AMD EPYC).", "r²SCAN+rVV10 relaxation of a slab in our DFT code, 2 runs (48 to 63 atoms): 77 to 350 s each on 16 vCPUs (AMD EPYC, Intel Xeon).", "r²SCAN+rVV10 single point of a slab in our DFT code, 2 runs (48 to 63 atoms): 67 to 186 s each on 16 vCPUs (AMD EPYC).", "r²SCAN+rVV10 relaxation of a slab in our DFT code (15 atoms): 34 s on 16 vCPUs (Intel Xeon).", "r²SCAN+rVV10 single point of a slab in our DFT code (15 atoms): 26 s on 16 vCPUs (AMD EPYC)."]}